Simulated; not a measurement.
{"series": "Single impacts of H at 25 eV on amorphous SiO₂ with 1.4 free OH per nm², along the normal", "what_changes": "the aim", "about": "These values are gathered from the members' own records, and the series may have further members that aren't given here. A pair of members is compared in the methods that have both. The methods disagree on it if two put it in opposite orders, each by more than any stated margin, and it's otherwise too close to tell if one is within that margin. Signs are counted likewise. A percentage is null where the mean size is within the margin. Agreement between methods doesn't show that they're right.", "quantities": [{"quantity": "the greatest kinetic energy of any of the slab's atoms, in eV", "methods_and_checks": ["Each value is from one trajectory of a neutral atom into a slab at rest, by Born–Oppenheimer dynamics in VASP in the functional that is named. It hasn't been checked against measurements."], "members": [{"member": "a point 0.1 Å from the highest Si atom", "note": "Its own record lists a doubt.", "r²SCAN": 2.64}, {"member": "point 1 of an evenly scattered sequence", "note": "Its own record lists a doubt.", "r²SCAN": 2.47}]}, {"quantity": "the potential energy at the step with the greatest force on the projectile, in eV", "methods_and_checks": ["Single points in VASP on structures from one r²SCAN trajectory for each member, counted from the slab at rest and the projectile far away. All the methods share those structures, and what an impact leaves is partly chance, so their agreement doesn't make a jump between members a trend. No such energy has been checked against a measurement."], "members": [{"member": "a point 0.1 Å from the highest Si atom", "note": "Its own record lists a doubt.", "r²SCAN": 23.69, "r²SCAN+rVV10": 23.67, "PBEsol": 23.47, "RPBE": 23.86}, {"member": "point 1 of an evenly scattered sequence", "note": "Its own record lists a doubt.", "r²SCAN": 15.07, "r²SCAN+rVV10": 15.04, "PBEsol": 15.01, "RPBE": 15.27}], "agreement": {"margin": 0.2, "all methods": {"on_each_member's_sign": {"agree": 2, "disagree": 0}, "on_each_pair's_order": {"agree": 1, "disagree": 0}}, "r²SCAN+rVV10 against r²SCAN": {"on_each_member's_sign": {"agree": 2, "disagree": 0}, "on_each_pair's_order": {"agree": 1, "disagree": 0}, "mean_difference": -0.025, "mean_absolute_difference_as_percent_of_the_mean_size": 0.1, "mean_absolute_difference_in_changes_between_members_as_percent_of_their_mean_size": 0.1}, "PBEsol against r²SCAN": {"on_each_member's_sign": {"agree": 2, "disagree": 0}, "on_each_pair's_order": {"agree": 1, "disagree": 0}, "mean_difference": -0.14, "mean_absolute_difference_as_percent_of_the_mean_size": 0.7, "mean_absolute_difference_in_changes_between_members_as_percent_of_their_mean_size": 1.9}, "RPBE against r²SCAN": {"on_each_member's_sign": {"agree": 2, "disagree": 0}, "on_each_pair's_order": {"agree": 1, "disagree": 0}, "mean_difference": 0.185, "mean_absolute_difference_as_percent_of_the_mean_size": 1.0, "mean_absolute_difference_in_changes_between_members_as_percent_of_their_mean_size": 0.3}}}]}